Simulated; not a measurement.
{"series": "The wires of ScAl (CsCl type) along [110]", "what_changes": "the diameter, and with it the cross-section's shape and any surplus element", "about": "These values are gathered from the members' own records, and the series may have further members that aren't given here. A pair of members is compared in the methods that have both. The methods disagree on it if two put it in opposite orders, each by more than any stated margin, and it's otherwise too close to tell if one is within that margin. Signs are counted likewise. A percentage is null where the mean size is within the margin. Agreement between methods doesn't show that they're right.", "quantities": [{"quantity": "the ballistic conductance per area along [110], in 1/(fΩ m²)", "methods_and_checks": ["Plane-wave DFT in VASP, for perfect, free-standing cuts through the crystal, relaxed in r²SCAN in their shortest repeat, and scaled to each other method's lattice. Sizes are nominal. The ballistic conductance counts the open channels at 300 K, and isn't a resistivity. It hasn't been checked against measurements."], "members": [{"member": "0.45 nm, of Al2Sc2", "note": "It has moments in r²SCAN, unlike the bulk in these runs. r²SCAN tends to overestimate a metal's moments, so they may be too large or spurious. The methods differ by over half on the largest moment, which is part of their spread. In r²SCAN, PBEsol and RPBE it has a gap, so only thermal carriers conduct, and their number is very unsure, as these functionals usually underestimate gaps. The work function is then counted from within that gap.", "r²SCAN": 0.0001, "PBEsol": 0.0221, "RPBE": 0.01}, {"member": "0.64 nm, of Al4Sc4", "note": "It has moments in r²SCAN, unlike the bulk in these runs. r²SCAN tends to overestimate a metal's moments, so they may be too large or spurious. In r²SCAN two starts ended in different states of the spins, and this is the lowest that we found.", "r²SCAN": 0.547, "PBEsol": 1.09, "RPBE": 1.03}, {"member": "0.78 nm, of Al6Sc6", "note": "It has moments in r²SCAN, unlike the bulk in these runs. r²SCAN tends to overestimate a metal's moments, so they may be too large or spurious.", "r²SCAN": 0.184, "PBEsol": 0.205, "RPBE": 0.188}, {"member": "1.01 nm, of Al10Sc10", "note": "It has moments in r²SCAN, unlike the bulk in these runs. r²SCAN tends to overestimate a metal's moments, so they may be too large or spurious. In r²SCAN it has a gap, so only thermal carriers conduct, and their number is very unsure, as these functionals usually underestimate gaps. The work function is then counted from within that gap. In RPBE the conductance changes by over half within 0.1 eV of the chemical potential, so a small error in the levels would move it much.", "r²SCAN": 0.0245, "PBEsol": 0.373, "RPBE": 0.17}, {"member": "1.36 nm, of Al18Sc18", "note": "It has moments in r²SCAN, unlike the bulk in these runs. r²SCAN tends to overestimate a metal's moments, so they may be too large or spurious. The methods differ by over half on the largest moment, which is part of their spread.", "r²SCAN": 0.175, "PBEsol": 0.202, "RPBE": 0.214}], "agreement": {"margin": 0.01, "all methods": {"on_each_member's_sign": {"agree": 4, "disagree": 0, "too_close_to_tell": 1}, "on_each_pair's_order": {"agree": 7, "disagree": 2, "too_close_to_tell": 1}}, "PBEsol against r²SCAN": {"on_each_member's_sign": {"agree": 4, "disagree": 0, "too_close_to_tell": 1}, "on_each_pair's_order": {"agree": 7, "disagree": 2, "too_close_to_tell": 1}, "mean_difference": 0.192, "mean_absolute_difference_as_percent_of_the_mean_size": 103.3, "mean_absolute_difference_in_changes_between_members_as_percent_of_their_mean_size": 109.4}, "RPBE against r²SCAN": {"on_each_member's_sign": {"agree": 4, "disagree": 0, "too_close_to_tell": 1}, "on_each_pair's_order": {"agree": 9, "disagree": 0, "too_close_to_tell": 1}, "mean_difference": 0.136, "mean_absolute_difference_as_percent_of_the_mean_size": 73.2, "mean_absolute_difference_in_changes_between_members_as_percent_of_their_mean_size": 87.3}}}, {"quantity": "the excess energy over the bulk and any surplus element, for the nominal surface, in J/m²", "methods_and_checks": ["Plane-wave DFT in VASP, for perfect, free-standing cuts through the crystal, relaxed in r²SCAN in their shortest repeat, and scaled to each other method's lattice. Sizes are nominal. The ballistic conductance counts the open channels at 300 K, and isn't a resistivity. It hasn't been checked against measurements."], "members": [{"member": "0.45 nm, of Al2Sc2", "note": "It has moments in r²SCAN, unlike the bulk in these runs. r²SCAN tends to overestimate a metal's moments, so they may be too large or spurious. The methods differ by over half on the largest moment, which is part of their spread. In r²SCAN, PBEsol and RPBE it has a gap, so only thermal carriers conduct, and their number is very unsure, as these functionals usually underestimate gaps. The work function is then counted from within that gap.", "r²SCAN": 1.75, "PBEsol": 1.82, "RPBE": 1.5}, {"member": "0.64 nm, of Al4Sc4", "note": "It has moments in r²SCAN, unlike the bulk in these runs. r²SCAN tends to overestimate a metal's moments, so they may be too large or spurious. In r²SCAN two starts ended in different states of the spins, and this is the lowest that we found.", "r²SCAN": 1.62, "PBEsol": 1.7, "RPBE": 1.39}, {"member": "0.78 nm, of Al6Sc6", "note": "It has moments in r²SCAN, unlike the bulk in these runs. r²SCAN tends to overestimate a metal's moments, so they may be too large or spurious.", "r²SCAN": 1.61, "PBEsol": 1.71, "RPBE": 1.38}, {"member": "1.01 nm, of Al10Sc10", "note": "It has moments in r²SCAN, unlike the bulk in these runs. r²SCAN tends to overestimate a metal's moments, so they may be too large or spurious. In r²SCAN it has a gap, so only thermal carriers conduct, and their number is very unsure, as these functionals usually underestimate gaps. The work function is then counted from within that gap. In RPBE the conductance changes by over half within 0.1 eV of the chemical potential, so a small error in the levels would move it much.", "r²SCAN": 1.58, "PBEsol": 1.68, "RPBE": 1.36}, {"member": "1.36 nm, of Al18Sc18", "note": "It has moments in r²SCAN, unlike the bulk in these runs. r²SCAN tends to overestimate a metal's moments, so they may be too large or spurious. The methods differ by over half on the largest moment, which is part of their spread.", "r²SCAN": 1.6, "PBEsol": 1.69, "RPBE": 1.38}], "agreement": {"margin": 0.03, "all methods": {"on_each_member's_sign": {"agree": 5, "disagree": 0}, "on_each_pair's_order": {"agree": 4, "disagree": 0, "too_close_to_tell": 6}}, "PBEsol against r²SCAN": {"on_each_member's_sign": {"agree": 5, "disagree": 0}, "on_each_pair's_order": {"agree": 4, "disagree": 0, "too_close_to_tell": 6}, "mean_difference": 0.088, "mean_absolute_difference_as_percent_of_the_mean_size": 5.4, "mean_absolute_difference_in_changes_between_members_as_percent_of_their_mean_size": 22.2}, "RPBE against r²SCAN": {"on_each_member's_sign": {"agree": 5, "disagree": 0}, "on_each_pair's_order": {"agree": 4, "disagree": 0, "too_close_to_tell": 6}, "mean_difference": -0.23, "mean_absolute_difference_as_percent_of_the_mean_size": 14.1, "mean_absolute_difference_in_changes_between_members_as_percent_of_their_mean_size": 19.4}}}]}